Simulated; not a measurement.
{"series": "Thermal ALD from Ti(N(CH3)2)3Cp and SiH4", "what_changes": "the film or its face", "about": "These values are gathered from the members' own records, and the series may have further members that aren't given here. A pair of members is compared in the methods that have both. The methods disagree on it if two put it in opposite orders, each by more than any stated margin, and it's otherwise too close to tell if one is within that margin. Signs are counted likewise. A percentage is null where the mean size is within the margin. Agreement between methods doesn't show that they're right.", "quantities": [{"quantity": "the lowest temperature at which one dose of the precursor by itself leaves a C atom a nm² in broken ligands, in K", "methods_and_checks": ["Our own mean-field simulations of thermal ALD on one face of the film, every 25 °C from 50 to 650 °C, with rate constants from plane-wave DFT: rev-vdW-DF2's structures and vibrations, and each functional's single points. Doses are 10 Pa of the precursor for 2 s and 100 Pa of each co-reactant for 10 s. optB88-vdW is close kin to rev-vdW-DF2, and RPBE has no dispersion, which can give a molecule a false barrier to landing. The model has only the film's own surface and buries free carbon only where a quantity says so, so it can miss the decomposition that ends a real window. It assumes that by-products never return, so that an uphill cycle can run, that a dose of Si or B limits itself, and that just one layer of a compound film can react in a cycle, and mixes freely. It also assumes that H and a co-reactant's own species don't crowd the precursor's, though in DFT's layers they do. Many windows rest on that, so a note gives rev-vdW-DF2's value with shared crowding where it differs. Each cycle has its own list of steps, whose choice can change a carbon-bearing precursor's growth hundreds of times, and decide whether there is any. A full layer can jam, since a step's products need their whole size in it, which can give a false lack of growth. Growth can be very sensitive to those sizes: making one residue 7% smaller cut one cycle's a hundredfold, and giving fragments that differ only in H their own sizes, in place of one, moved some onsets by over 200 K, in several functionals alike. Growth counts as the film's where it's near its composition, the precursor doesn't go on depositing with its residues, and no one foreign solid stays favoured, with over one atom a nm² of its foreign elements on the face, through all the doses (in unlimited growth, the precursor's) of the last cycle, or of most of the last ones where they swing. One usually is after some dose, so a real film may be impure. Growth doesn't count as self-limited where a longer dose of the precursor, or of a co-reactant with Al or Zn, was found to raise the deposit steeply, to several layers. All four functionals put every checked deposition from a halide, a carbonyl or RuO4 too far uphill, by about half of its enthalpy's mean size, so a lack of growth, or etching, may be false even where they agree. This model missed our pass mark against published processes (70% of each outcome right, and temperatures within 50 K, better than guessing their median and 75% in order). So did an earlier version, whose cases guided its changes. It ran at its own doses, on flat faces, and is fitted to no case, but wasn't built blind to any. Growth counted, self-limited or not, at any temperature that the paper tried, unless one foreign solid stayed favoured. The figures are rev-vdW-DF2's. Its new cases are too few for a pass. Of 6 processes that grew the metal, it grew it in 3, but all of those are just old cases with one more dose. In 6 that grew an oxide or a nitride, it grew no metal, but nothing else either. For 7 precursors, its temperatures of decomposition were a mean 219 K from the published ones (42% of the absolute temperature; +162 K with its sign), or 120 K (23%; +40 K) if their carbon can become graphite, against 85 K for guessing their median. Many of the published ones are only upper bounds, and one is disputed. On the old cases, which are no test of the changes, it grew the metal in 19 of the 24 that did (RPBE in 4, and rev-vdW-DF2 in 2 if every adsorbate crowds every other), and wrongly in 3 of the 11 that didn't. It was off by 78 K (16%; +58 K) in 18 lowest reported temperatures of growth, against 47 K for guessing, and by 267 K (50%; +255 K) in 8 of decomposition, or 126 K (24%; +37 K) with graphite, against 86 K. Temperatures outside 50 to 650 °C count as those ends, and without graphite 9 of the 15 precursors didn't decompose below 650 °C. Most of the processes that grew the metal burn the ligands of Ru, Rh or Ir, and none confirms the model's growth from a chloride, or of a silicide or an aluminide. The model also missed our pass mark on published processes for Co, Cu, Ni, Pt, W and four nitrides, with no silicide or aluminide among them. They were listed beforehand, but the model was then changed after runs on closely related cycles, and a few weren't calculated. In rev-vdW-DF2 it grew the metal in 13 of 15 that did (7 if every adsorbate crowds every other, and 4 in RPBE), though two of those were only a Cu precursor's own decomposition. The count stayed at 13 until more of nitrogen's steps were added, which made it 14, but that came after these results had been seen, so the gain is no test. It grew the metal in just 2 of 12 more that had been set aside as poorer tests. It grew a conducting nitride in 2 of 10 that did, and only from 450 °C. Of 28 that gave an oxide, another nitride or nothing, it wrongly grew the conductor in 11 (4 with that crowding), and nothing in 14. With O₂ or O₃ as the only co-reactant, all 12 processes of Co, Cu, Ni and W really gave oxides, but it gave the metal in 7. It was off by a mean 122 K (23% of the absolute temperature; +89 K with its sign) in 11 lowest reported temperatures of growth, most of all on the nitrides, against 79 K for guessing their median. In 11 temperatures of decomposition, many only bounds and none on Cu or Ni, it was off by 264 K (51%; +264 K), or 135 K (26%; +84 K) with graphite, against 66 K. Those figures count as 650 °C the 2 that didn't grow below that, and the 7 that didn't decompose (1 with graphite)."], "members": [{"member": "C49-TiSi₂(021)", "note": "None up to 923 K in RPBE. Perhaps lower in rev-vdW-DF2, r²SCAN+rVV10 and optB88-vdW. With shared crowding, none. The precursor's carbon has no sink in the model's main runs, so any that stays shuts the face, and limits the growth by assumption. A lack of deposition by the precursor alone, or a window's upper end, is therefore no sign that it's stable. In the other limit, if its carbon can also become graphite with no barrier, which may be too easy, the precursor alone first goes on depositing at 575 °C in rev-vdW-DF2. Only bare C atoms and chains become graphite, so any other fragments can jam the face, and delay that by over 100 K.", "rev-vdW-DF2": 323.0, "r²SCAN+rVV10": 323.0, "optB88-vdW": 323.0}, {"member": "C54-TiSi₂(111)", "note": "None up to 923 K in RPBE. With shared crowding, 423 K. The precursor's carbon has no sink in the model's main runs, so any that stays shuts the face, and limits the growth by assumption. A lack of deposition by the precursor alone, or a window's upper end, is therefore no sign that it's stable. In the other limit, if its carbon can also become graphite with no barrier, which may be too easy, the precursor alone first goes on depositing at 575 °C in rev-vdW-DF2. Only bare C atoms and chains become graphite, so any other fragments can jam the face, and delay that by over 100 K.", "rev-vdW-DF2": 398.0, "r²SCAN+rVV10": 423.0, "optB88-vdW": 423.0}, {"member": "C54-TiSi₂(131)", "note": "None up to 923 K in RPBE. Perhaps lower in rev-vdW-DF2, r²SCAN+rVV10 and optB88-vdW. As the precursor lands, a ligand already lets go of much of its hold on the metal, so its binding includes that, and its first barriers aren't those of the whole molecule. Whether a search finds such a form is partly chance, and can make similar precursors' binding differ by over 2 eV. The precursor's carbon has no sink in the model's main runs, so any that stays shuts the face, and limits the growth by assumption. A lack of deposition by the precursor alone, or a window's upper end, is therefore no sign that it's stable. In the other limit, if its carbon can also become graphite with no barrier, which may be too easy, the precursor alone first goes on depositing at 400 °C in rev-vdW-DF2. Only bare C atoms and chains become graphite, so any other fragments can jam the face, and delay that by over 100 K.", "rev-vdW-DF2": 323.0, "r²SCAN+rVV10": 323.0, "optB88-vdW": 323.0}, {"member": "TiSi(210)", "note": "None up to 923 K in RPBE. Perhaps lower in rev-vdW-DF2, r²SCAN+rVV10 and optB88-vdW. The precursor's carbon has no sink in the model's main runs, so any that stays shuts the face, and limits the growth by assumption. A lack of deposition by the precursor alone, or a window's upper end, is therefore no sign that it's stable. In the other limit, if its carbon can also become graphite with no barrier, which may be too easy, the precursor alone first goes on depositing at 400 °C in rev-vdW-DF2. Only bare C atoms and chains become graphite, so any other fragments can jam the face, and delay that by over 100 K.", "rev-vdW-DF2": 323.0, "r²SCAN+rVV10": 323.0, "optB88-vdW": 323.0}], "agreement": {"margin": 25.0, "all methods": {"on_each_member's_sign": {"agree": 4, "disagree": 0}, "on_each_pair's_order": {"agree": 3, "disagree": 0, "too_close_to_tell": 3}}, "r²SCAN+rVV10 against rev-vdW-DF2": {"on_each_member's_sign": {"agree": 4, "disagree": 0}, "on_each_pair's_order": {"agree": 3, "disagree": 0, "too_close_to_tell": 3}, "mean_difference": 6.25, "mean_absolute_difference_as_percent_of_the_mean_size": 1.8, "mean_absolute_difference_in_changes_between_members_as_percent_of_their_mean_size": 33.3}, "optB88-vdW against rev-vdW-DF2": {"on_each_member's_sign": {"agree": 4, "disagree": 0}, "on_each_pair's_order": {"agree": 3, "disagree": 0, "too_close_to_tell": 3}, "mean_difference": 6.25, "mean_absolute_difference_as_percent_of_the_mean_size": 1.8, "mean_absolute_difference_in_changes_between_members_as_percent_of_their_mean_size": 33.3}}}, {"quantity": "the lowest temperature at which the precursor by itself goes on depositing if its carbon can also become graphite with no barrier, in K", "methods_and_checks": ["Our own mean-field simulations of thermal ALD on one face of the film, every 25 °C from 50 to 650 °C, with rate constants from plane-wave DFT: rev-vdW-DF2's structures and vibrations, and each functional's single points. Doses are 10 Pa of the precursor for 2 s and 100 Pa of each co-reactant for 10 s. optB88-vdW is close kin to rev-vdW-DF2, and RPBE has no dispersion, which can give a molecule a false barrier to landing. The model has only the film's own surface and buries free carbon only where a quantity says so, so it can miss the decomposition that ends a real window. It assumes that by-products never return, so that an uphill cycle can run, that a dose of Si or B limits itself, and that just one layer of a compound film can react in a cycle, and mixes freely. It also assumes that H and a co-reactant's own species don't crowd the precursor's, though in DFT's layers they do. Many windows rest on that, so a note gives rev-vdW-DF2's value with shared crowding where it differs. Each cycle has its own list of steps, whose choice can change a carbon-bearing precursor's growth hundreds of times, and decide whether there is any. A full layer can jam, since a step's products need their whole size in it, which can give a false lack of growth. Growth can be very sensitive to those sizes: making one residue 7% smaller cut one cycle's a hundredfold, and giving fragments that differ only in H their own sizes, in place of one, moved some onsets by over 200 K, in several functionals alike. Growth counts as the film's where it's near its composition, the precursor doesn't go on depositing with its residues, and no one foreign solid stays favoured, with over one atom a nm² of its foreign elements on the face, through all the doses (in unlimited growth, the precursor's) of the last cycle, or of most of the last ones where they swing. One usually is after some dose, so a real film may be impure. Growth doesn't count as self-limited where a longer dose of the precursor, or of a co-reactant with Al or Zn, was found to raise the deposit steeply, to several layers. All four functionals put every checked deposition from a halide, a carbonyl or RuO4 too far uphill, by about half of its enthalpy's mean size, so a lack of growth, or etching, may be false even where they agree. This model missed our pass mark against published processes (70% of each outcome right, and temperatures within 50 K, better than guessing their median and 75% in order). So did an earlier version, whose cases guided its changes. It ran at its own doses, on flat faces, and is fitted to no case, but wasn't built blind to any. Growth counted, self-limited or not, at any temperature that the paper tried, unless one foreign solid stayed favoured. The figures are rev-vdW-DF2's. Its new cases are too few for a pass. Of 6 processes that grew the metal, it grew it in 3, but all of those are just old cases with one more dose. In 6 that grew an oxide or a nitride, it grew no metal, but nothing else either. For 7 precursors, its temperatures of decomposition were a mean 219 K from the published ones (42% of the absolute temperature; +162 K with its sign), or 120 K (23%; +40 K) if their carbon can become graphite, against 85 K for guessing their median. Many of the published ones are only upper bounds, and one is disputed. On the old cases, which are no test of the changes, it grew the metal in 19 of the 24 that did (RPBE in 4, and rev-vdW-DF2 in 2 if every adsorbate crowds every other), and wrongly in 3 of the 11 that didn't. It was off by 78 K (16%; +58 K) in 18 lowest reported temperatures of growth, against 47 K for guessing, and by 267 K (50%; +255 K) in 8 of decomposition, or 126 K (24%; +37 K) with graphite, against 86 K. Temperatures outside 50 to 650 °C count as those ends, and without graphite 9 of the 15 precursors didn't decompose below 650 °C. Most of the processes that grew the metal burn the ligands of Ru, Rh or Ir, and none confirms the model's growth from a chloride, or of a silicide or an aluminide. The model also missed our pass mark on published processes for Co, Cu, Ni, Pt, W and four nitrides, with no silicide or aluminide among them. They were listed beforehand, but the model was then changed after runs on closely related cycles, and a few weren't calculated. In rev-vdW-DF2 it grew the metal in 13 of 15 that did (7 if every adsorbate crowds every other, and 4 in RPBE), though two of those were only a Cu precursor's own decomposition. The count stayed at 13 until more of nitrogen's steps were added, which made it 14, but that came after these results had been seen, so the gain is no test. It grew the metal in just 2 of 12 more that had been set aside as poorer tests. It grew a conducting nitride in 2 of 10 that did, and only from 450 °C. Of 28 that gave an oxide, another nitride or nothing, it wrongly grew the conductor in 11 (4 with that crowding), and nothing in 14. With O₂ or O₃ as the only co-reactant, all 12 processes of Co, Cu, Ni and W really gave oxides, but it gave the metal in 7. It was off by a mean 122 K (23% of the absolute temperature; +89 K with its sign) in 11 lowest reported temperatures of growth, most of all on the nitrides, against 79 K for guessing their median. In 11 temperatures of decomposition, many only bounds and none on Cu or Ni, it was off by 264 K (51%; +264 K), or 135 K (26%; +84 K) with graphite, against 66 K. Those figures count as 650 °C the 2 that didn't grow below that, and the 7 that didn't decompose (1 with graphite)."], "members": [{"member": "C49-TiSi₂(021)", "note": "No temperature can be given in RPBE. With shared crowding, none. The precursor's carbon has no sink in the model's main runs, so any that stays shuts the face, and limits the growth by assumption. A lack of deposition by the precursor alone, or a window's upper end, is therefore no sign that it's stable. In the other limit, if its carbon can also become graphite with no barrier, which may be too easy, the precursor alone first goes on depositing at 575 °C in rev-vdW-DF2. Only bare C atoms and chains become graphite, so any other fragments can jam the face, and delay that by over 100 K.", "rev-vdW-DF2": 848.0, "r²SCAN+rVV10": 923.0, "optB88-vdW": 848.0}, {"member": "C54-TiSi₂(111)", "note": "No temperature can be given in RPBE. With shared crowding, none. The precursor's carbon has no sink in the model's main runs, so any that stays shuts the face, and limits the growth by assumption. A lack of deposition by the precursor alone, or a window's upper end, is therefore no sign that it's stable. In the other limit, if its carbon can also become graphite with no barrier, which may be too easy, the precursor alone first goes on depositing at 575 °C in rev-vdW-DF2. Only bare C atoms and chains become graphite, so any other fragments can jam the face, and delay that by over 100 K.", "rev-vdW-DF2": 848.0, "r²SCAN+rVV10": 773.0, "optB88-vdW": 723.0}, {"member": "C54-TiSi₂(131)", "note": "No temperature can be given in RPBE. As the precursor lands, a ligand already lets go of much of its hold on the metal, so its binding includes that, and its first barriers aren't those of the whole molecule. Whether a search finds such a form is partly chance, and can make similar precursors' binding differ by over 2 eV. The precursor's carbon has no sink in the model's main runs, so any that stays shuts the face, and limits the growth by assumption. A lack of deposition by the precursor alone, or a window's upper end, is therefore no sign that it's stable. In the other limit, if its carbon can also become graphite with no barrier, which may be too easy, the precursor alone first goes on depositing at 400 °C in rev-vdW-DF2. Only bare C atoms and chains become graphite, so any other fragments can jam the face, and delay that by over 100 K.", "rev-vdW-DF2": 673.0, "r²SCAN+rVV10": 898.0, "optB88-vdW": 648.0}, {"member": "TiSi(210)", "note": "No temperature can be given in RPBE. With shared crowding, 648 K. The precursor's carbon has no sink in the model's main runs, so any that stays shuts the face, and limits the growth by assumption. A lack of deposition by the precursor alone, or a window's upper end, is therefore no sign that it's stable. In the other limit, if its carbon can also become graphite with no barrier, which may be too easy, the precursor alone first goes on depositing at 400 °C in rev-vdW-DF2. Only bare C atoms and chains become graphite, so any other fragments can jam the face, and delay that by over 100 K.", "rev-vdW-DF2": 673.0, "r²SCAN+rVV10": 873.0, "optB88-vdW": 548.0}], "agreement": {"margin": 25.0, "all methods": {"on_each_member's_sign": {"agree": 4, "disagree": 0}, "on_each_pair's_order": {"agree": 1, "disagree": 2, "too_close_to_tell": 3}}, "r²SCAN+rVV10 against rev-vdW-DF2": {"on_each_member's_sign": {"agree": 4, "disagree": 0}, "on_each_pair's_order": {"agree": 1, "disagree": 2, "too_close_to_tell": 3}, "mean_difference": 106.0, "mean_absolute_difference_as_percent_of_the_mean_size": 18.9, "mean_absolute_difference_in_changes_between_members_as_percent_of_their_mean_size": 146.4}, "optB88-vdW against rev-vdW-DF2": {"on_each_member's_sign": {"agree": 4, "disagree": 0}, "on_each_pair's_order": {"agree": 4, "disagree": 0, "too_close_to_tell": 2}, "mean_difference": -68.8, "mean_absolute_difference_as_percent_of_the_mean_size": 9.0, "mean_absolute_difference_in_changes_between_members_as_percent_of_their_mean_size": 67.9}}}, {"quantity": "the width of the film's window of self-limited growth up to 400 °C, in K (25 for each temperature in it)", "methods_and_checks": ["Our own mean-field simulations of thermal ALD on one face of the film, every 25 °C from 50 to 650 °C, with rate constants from plane-wave DFT: rev-vdW-DF2's structures and vibrations, and each functional's single points. Doses are 10 Pa of the precursor for 2 s and 100 Pa of each co-reactant for 10 s. optB88-vdW is close kin to rev-vdW-DF2, and RPBE has no dispersion, which can give a molecule a false barrier to landing. The model has only the film's own surface and buries free carbon only where a quantity says so, so it can miss the decomposition that ends a real window. It assumes that by-products never return, so that an uphill cycle can run, that a dose of Si or B limits itself, and that just one layer of a compound film can react in a cycle, and mixes freely. It also assumes that H and a co-reactant's own species don't crowd the precursor's, though in DFT's layers they do. Many windows rest on that, so a note gives rev-vdW-DF2's value with shared crowding where it differs. Each cycle has its own list of steps, whose choice can change a carbon-bearing precursor's growth hundreds of times, and decide whether there is any. A full layer can jam, since a step's products need their whole size in it, which can give a false lack of growth. Growth can be very sensitive to those sizes: making one residue 7% smaller cut one cycle's a hundredfold, and giving fragments that differ only in H their own sizes, in place of one, moved some onsets by over 200 K, in several functionals alike. Growth counts as the film's where it's near its composition, the precursor doesn't go on depositing with its residues, and no one foreign solid stays favoured, with over one atom a nm² of its foreign elements on the face, through all the doses (in unlimited growth, the precursor's) of the last cycle, or of most of the last ones where they swing. One usually is after some dose, so a real film may be impure. Growth doesn't count as self-limited where a longer dose of the precursor, or of a co-reactant with Al or Zn, was found to raise the deposit steeply, to several layers. All four functionals put every checked deposition from a halide, a carbonyl or RuO4 too far uphill, by about half of its enthalpy's mean size, so a lack of growth, or etching, may be false even where they agree. This model missed our pass mark against published processes (70% of each outcome right, and temperatures within 50 K, better than guessing their median and 75% in order). So did an earlier version, whose cases guided its changes. It ran at its own doses, on flat faces, and is fitted to no case, but wasn't built blind to any. Growth counted, self-limited or not, at any temperature that the paper tried, unless one foreign solid stayed favoured. The figures are rev-vdW-DF2's. Its new cases are too few for a pass. Of 6 processes that grew the metal, it grew it in 3, but all of those are just old cases with one more dose. In 6 that grew an oxide or a nitride, it grew no metal, but nothing else either. For 7 precursors, its temperatures of decomposition were a mean 219 K from the published ones (42% of the absolute temperature; +162 K with its sign), or 120 K (23%; +40 K) if their carbon can become graphite, against 85 K for guessing their median. Many of the published ones are only upper bounds, and one is disputed. On the old cases, which are no test of the changes, it grew the metal in 19 of the 24 that did (RPBE in 4, and rev-vdW-DF2 in 2 if every adsorbate crowds every other), and wrongly in 3 of the 11 that didn't. It was off by 78 K (16%; +58 K) in 18 lowest reported temperatures of growth, against 47 K for guessing, and by 267 K (50%; +255 K) in 8 of decomposition, or 126 K (24%; +37 K) with graphite, against 86 K. Temperatures outside 50 to 650 °C count as those ends, and without graphite 9 of the 15 precursors didn't decompose below 650 °C. Most of the processes that grew the metal burn the ligands of Ru, Rh or Ir, and none confirms the model's growth from a chloride, or of a silicide or an aluminide. The model also missed our pass mark on published processes for Co, Cu, Ni, Pt, W and four nitrides, with no silicide or aluminide among them. They were listed beforehand, but the model was then changed after runs on closely related cycles, and a few weren't calculated. In rev-vdW-DF2 it grew the metal in 13 of 15 that did (7 if every adsorbate crowds every other, and 4 in RPBE), though two of those were only a Cu precursor's own decomposition. The count stayed at 13 until more of nitrogen's steps were added, which made it 14, but that came after these results had been seen, so the gain is no test. It grew the metal in just 2 of 12 more that had been set aside as poorer tests. It grew a conducting nitride in 2 of 10 that did, and only from 450 °C. Of 28 that gave an oxide, another nitride or nothing, it wrongly grew the conductor in 11 (4 with that crowding), and nothing in 14. With O₂ or O₃ as the only co-reactant, all 12 processes of Co, Cu, Ni and W really gave oxides, but it gave the metal in 7. It was off by a mean 122 K (23% of the absolute temperature; +89 K with its sign) in 11 lowest reported temperatures of growth, most of all on the nitrides, against 79 K for guessing their median. In 11 temperatures of decomposition, many only bounds and none on Cu or Ni, it was off by 264 K (51%; +264 K), or 135 K (26%; +84 K) with graphite, against 66 K. Those figures count as 650 °C the 2 that didn't grow below that, and the 7 that didn't decompose (1 with graphite)."], "members": [{"member": "C49-TiSi₂(021)", "note": "The precursor's carbon has no sink in the model's main runs, so any that stays shuts the face, and limits the growth by assumption. A lack of deposition by the precursor alone, or a window's upper end, is therefore no sign that it's stable. In the other limit, if its carbon can also become graphite with no barrier, which may be too easy, the precursor alone first goes on depositing at 575 °C in rev-vdW-DF2. Only bare C atoms and chains become graphite, so any other fragments can jam the face, and delay that by over 100 K.", "rev-vdW-DF2": 0.0, "r²SCAN+rVV10": 0.0, "optB88-vdW": 0.0, "RPBE": 0.0}, {"member": "C54-TiSi₂(111)", "note": "The precursor's carbon has no sink in the model's main runs, so any that stays shuts the face, and limits the growth by assumption. A lack of deposition by the precursor alone, or a window's upper end, is therefore no sign that it's stable. In the other limit, if its carbon can also become graphite with no barrier, which may be too easy, the precursor alone first goes on depositing at 575 °C in rev-vdW-DF2. Only bare C atoms and chains become graphite, so any other fragments can jam the face, and delay that by over 100 K. Near or below the simulated amounts of Si*, DFT's layers rebuild the face or react, so their saturation is unsure, and a real face may go on reacting.", "rev-vdW-DF2": 0.0, "r²SCAN+rVV10": 0.0, "optB88-vdW": 0.0, "RPBE": 0.0}, {"member": "C54-TiSi₂(131)", "note": "As the precursor lands, a ligand already lets go of much of its hold on the metal, so its binding includes that, and its first barriers aren't those of the whole molecule. Whether a search finds such a form is partly chance, and can make similar precursors' binding differ by over 2 eV. The precursor's carbon has no sink in the model's main runs, so any that stays shuts the face, and limits the growth by assumption. A lack of deposition by the precursor alone, or a window's upper end, is therefore no sign that it's stable. In the other limit, if its carbon can also become graphite with no barrier, which may be too easy, the precursor alone first goes on depositing at 400 °C in rev-vdW-DF2. Only bare C atoms and chains become graphite, so any other fragments can jam the face, and delay that by over 100 K. Near or below the simulated amounts of Si*, DFT's layers rebuild the face or react, so their saturation is unsure, and a real face may go on reacting.", "rev-vdW-DF2": 0.0, "r²SCAN+rVV10": 0.0, "optB88-vdW": 0.0, "RPBE": 0.0}, {"member": "TiSi(210)", "note": "The precursor's carbon has no sink in the model's main runs, so any that stays shuts the face, and limits the growth by assumption. A lack of deposition by the precursor alone, or a window's upper end, is therefore no sign that it's stable. In the other limit, if its carbon can also become graphite with no barrier, which may be too easy, the precursor alone first goes on depositing at 400 °C in rev-vdW-DF2. Only bare C atoms and chains become graphite, so any other fragments can jam the face, and delay that by over 100 K.", "rev-vdW-DF2": 0.0, "r²SCAN+rVV10": 0.0, "optB88-vdW": 0.0, "RPBE": 0.0}], "agreement": {"margin": 25.0, "all methods but RPBE": {"on_each_member's_sign": {"agree": 0, "disagree": 0, "too_close_to_tell": 4}, "on_each_pair's_order": {"agree": 0, "disagree": 0, "too_close_to_tell": 6}}, "all methods": {"on_each_member's_sign": {"agree": 0, "disagree": 0, "too_close_to_tell": 4}, "on_each_pair's_order": {"agree": 0, "disagree": 0, "too_close_to_tell": 6}}, "r²SCAN+rVV10 against rev-vdW-DF2": {"on_each_member's_sign": {"agree": 0, "disagree": 0, "too_close_to_tell": 4}, "on_each_pair's_order": {"agree": 0, "disagree": 0, "too_close_to_tell": 6}, "mean_difference": 0.0, "mean_absolute_difference_as_percent_of_the_mean_size": null, "mean_absolute_difference_in_changes_between_members_as_percent_of_their_mean_size": null}, "optB88-vdW against rev-vdW-DF2": {"on_each_member's_sign": {"agree": 0, "disagree": 0, "too_close_to_tell": 4}, "on_each_pair's_order": {"agree": 0, "disagree": 0, "too_close_to_tell": 6}, "mean_difference": 0.0, "mean_absolute_difference_as_percent_of_the_mean_size": null, "mean_absolute_difference_in_changes_between_members_as_percent_of_their_mean_size": null}, "RPBE against rev-vdW-DF2": {"on_each_member's_sign": {"agree": 0, "disagree": 0, "too_close_to_tell": 4}, "on_each_pair's_order": {"agree": 0, "disagree": 0, "too_close_to_tell": 6}, "mean_difference": 0.0, "mean_absolute_difference_as_percent_of_the_mean_size": null, "mean_absolute_difference_in_changes_between_members_as_percent_of_their_mean_size": null}}}]}